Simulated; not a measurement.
{"material": "I4₁22 CdAs₂(100) on R-3c Al₂O₃(0001)", "family": "junctions of semiconductors and insulators", "design": {"substrate": "Al2O3", "film": "CdAs2", "fit": 1}, "method": "One abrupt interface between two stoichiometric slabs in vacuum, at 0 K, with the film strained to the substrate. Indices are on the axes of each space group's standard setting. Each crystal was relaxed beforehand in r²SCAN+rVV10 in VASP. The learned potential PET-MAD ranked its faces and endings, and with D3 chose the arrangement, and but for magnetic metals and some other magnets set the film's thinning and inner displacements and each slab's far face, which DFT holds as they are. r²SCAN+rVV10 in our DFT code (PAW, 480 eV, dipole correction) relaxed up to 6 Å on each side of the interface, and the same atoms of each slab alone, for up to three pairs of endings. The values are those of the pair with the highest work of separation less the cost of its two cuts, which is the potential's less what the bare slabs gain in DFT. Band edges are those of the unstrained bulk crystals in HSE06, plus any spin–orbit shift from r²SCAN in VASP, lined up by the atoms' potentials in each slab's middle, and followed to the interface along any field there.", "check_against_measurements": {"summary": "The valence offsets were compared with published measurements on 103 pairs, whatever face was measured, and the conduction offsets on 40, many of them derived from measured gaps. They were 0.91 and 0.93 eV off (root mean square). Half of the valence offsets were within 0.38 eV, but 19 missed by over 1 eV, and the worst by 3.9 eV. Sorted afterwards, those with a face that is said to be made neutral by a partly filled plane, or with a warning of a field, did no better than predicting no change, and those with a gap of over 6 eV were about 1.2 eV off. The work and the dipole are unchecked. About a fifth of the library was added after this comparison: most of its magnets, ordered alloys and semimetals, every crystal of over 24 atoms, and those with Pr, Nd or a noble gas.", "properties": {"valence offset": {"bar": "missed, with a mean error in a change of 0.92 eV, against a bar of 0.35 and 1.76 for predicting no change", "least_change_taken_as_resolved": "0.95 eV"}, "conduction offset": {"bar": "missed, with a mean error in a change of 0.70 eV, against a bar of 0.35 and 1.42 for predicting no change", "least_change_taken_as_resolved": "0.95 eV"}}}, "known_limit": "Our DFT code often warns that a k-mesh, which is shifted off Γ, lacks the crystal's symmetry. For 107 bulk crystals with that warning, the HSE06 gaps were within 0.1 eV of VASP's. Its effect on the slabs is untested.", "warnings": ["Nothing tests how far the two crystals would react in time, or whether this interface could be grown. Other faces, endings or oxygen contents can give very different values."], "caution": "Some of these results are doubtful; see the notes after them.", "substrate": {"formula": "Al2O3", "space_group": "R-3c", "lattice_lengths_A": [4.749, 4.749, 12.952], "face": "(0001)", "cells_in_the_ending": 1, "outer_planes_before_relaxing": "Al, O₃ at 0.8 Å, Al at 1.7 Å, Al at 2.2 Å", "on_the_relaxed_bare_face": "each element's outermost atom lies at a depth of 0.0 Å for Al and 0.2 Å for O", "hse06_gap_eV": 8.2, "r2scan_rvv10_gap_without_spin_orbit_coupling_eV": 7.18, "spin_orbit_coupling_included": false, "bare_ionisation_energy_eV": 7.6, "bare_electron_affinity_eV": -0.59}, "film": {"formula": "CdAs2", "space_group": "I4_122", "lattice_lengths_A": [7.997, 7.997, 4.701], "face": "(100)", "cells_in_the_ending": 1, "outer_planes_before_relaxing": "Cd, As at 0.5 Å, As₂ at 2.0 Å (the cut goes through a plane of Cd₂, and leaves it partly filled, with Cd)", "on_the_relaxed_bare_face": "each element's outermost atom lies at a depth of 0.0 Å for Cd and 0.0 Å for As", "note": "The lattice lengths are the unstrained crystal's, and the bare levels the strained film's.", "hse06_gap_eV": 0.91, "r2scan_rvv10_gap_without_spin_orbit_coupling_eV": 0.6, "spin_orbit_coupling_included": true, "bare_ionisation_energy_eV": 4.58, "bare_electron_affinity_eV": 3.67}, "fit": "1 cell of CdAs₂(100) on 2 of Al₂O₃(0001), with [001] along [1-210], in 39.1 Å² and 116 atoms; the film is strained by +2.9% and +1.0% in the plane and −2.9% along its normal", "values": {"valence_offset_eV": 4.41, "conduction_offset_eV": -2.88, "work_of_separation_J_per_m2": 0.91, "shortest_distance_across_A": 2.32, "interface_dipole_eV": 1.38, "alignment": "straddling (type I), with the lower conduction edge in CdAs₂ and the higher valence edge in CdAs₂"}, "standard_errors": {}, "definitions": {"valence_offset_eV": "The film's valence edge less the substrate's.", "conduction_offset_eV": "The film's conduction edge less the substrate's.", "work_of_separation_J_per_m2": "The energy to part the interface into two relaxed slabs, with the film still strained.", "shortest_distance_across_A": "The shortest distance between an atom of the substrate and one of the film.", "interface_dipole_eV": "How far joining raises the film's levels against the substrate's, from where a common vacuum level puts them."}, "search": ["the learned potential PET-MAD, with D3's dispersion, relaxed 32 placings, and has a work of separation of 0.96 J/m² for this one", "Al₂O₃ ends, before relaxing and in one cell of its face, in Al, O₃ at 0.8 Å, Al at 1.7 Å, Al at 2.2 Å", "CdAs₂ ends, before relaxing and in one cell of its face, in Cd, As at 0.5 Å, As₂ at 2.0 Å (the cut goes through a plane of Cd₂, and leaves it partly filled, with Cd)", "CdAs₂ is chiral, and the search may have laid it in either hand"], "other_endings": [], "bonding": "shortest distance across 2.32 Å (Cd–O, the film's atom first); contacts within 1.17 times their covalent radii and 0.7 Å of both atoms' shortest: Cd–O 2.6 per nm² at 2.32 Å, As–Al 2.6 per nm² at 2.42 Å", "structure": {"cell_A": [[4.749, 0.0, 0.0], [0.0, 8.226, 0.0], [0.0, 0.0, 53.76]], "symbols": "Al O O O Al Al O O O Al Al O O O Al Al O O O Al Al O O O Al Al O O O Al Al O O O Al Al O O O Al Al O O O Al Al O O O Al Al O O O Al Al O O O Al Al O O O Al Al O O O Al Al O O O Al Al O O O Al Cd As As As As Cd Cd As As As As Cd Cd As As As As Cd Cd As As As As Cd Cd As As As As Cd Cd As As As As Cd", "substrate_atoms": 80, "positions_from_the_learned_potential_A": [[0.0, 2.74, 6.63], [0.8, 1.27, 6.83], [0.87, 4.17, 6.83], [3.07, 2.78, 6.82], [2.37, 1.37, 7.71], [2.37, 4.11, 7.97], [1.64, 0.09, 8.97], [3.85, 1.37, 8.97], [1.63, 2.65, 8.97], [0.0, 2.74, 9.85], [2.37, 1.37, 10.3], [0.73, 4.0, 11.15], [3.29, 2.74, 11.15], [0.73, 1.48, 11.15], [2.37, 4.11, 11.99], [0.0, 2.74, 12.47], [1.65, 2.85, 13.31], [3.83, 4.11, 13.31], [4.02, 1.26, 13.31], [2.37, 1.37, 14.15], [0.0, 0.0, 14.63], [3.1, 2.63, 15.47], [0.92, 1.37, 15.47], [3.1, 0.11, 15.47], [4.75, 2.74, 16.3], [2.37, 1.37, 16.79], [4.02, 1.48, 17.63], [1.45, 2.74, 17.63], [4.02, 4.0, 17.63], [2.38, 4.14, 18.48], [0.01, 2.74, 18.84], [0.73, 1.38, 19.9], [0.89, 4.08, 19.83], [3.22, 2.82, 19.89], [2.39, 1.31, 20.91], [4.74, 8.17, 21.12], [1.57, 0.03, 21.94], [3.88, 1.27, 21.97], [1.67, 2.72, 21.95], [0.02, 2.65, 21.45], [2.38, 6.86, 6.63], [3.18, 5.38, 6.83], [3.25, 0.06, 6.83], [0.7, 6.89, 6.82], [0.0, 5.48, 7.71], [0.0, 8.23, 7.97], [4.01, 4.2, 8.97], [1.48, 5.48, 8.97], [4.01, 6.76, 8.97], [2.37, 6.85, 9.85], [4.75, 5.48, 10.3], [3.1, 8.11, 11.15], [0.92, 6.85, 11.15], [3.1, 5.6, 11.15], [4.75, 8.23, 11.99], [2.37, 6.85, 12.47], [4.02, 6.97, 13.31], [1.45, 8.23, 13.31], [1.65, 5.37, 13.31], [4.75, 5.48, 14.15], [2.37, 4.11, 14.63], [0.73, 6.74, 15.47], [3.29, 5.48, 15.47], [0.73, 4.22, 15.47], [2.37, 6.85, 16.3], [0.0, 5.48, 16.79], [1.65, 5.6, 17.63], [3.83, 6.85, 17.63], [1.65, 8.11, 17.63], [4.73, 8.2, 18.48], [2.37, 6.87, 18.96], [3.1, 5.36, 19.79], [3.29, 0.01, 19.77], [0.72, 6.96, 19.78], [4.74, 5.52, 20.77], [2.39, 4.13, 21.14], [4.02, 4.16, 21.94], [1.5, 5.45, 21.99], [4.0, 6.76, 21.89], [2.39, 6.88, 22.54], [1.22, 0.65, 47.13], [3.13, 2.35, 47.1], [1.75, 3.76, 45.66], [4.01, 0.73, 45.47], [0.6, 2.27, 44.08], [3.48, 4.26, 43.68], [2.2, 0.2, 43.44], [0.52, 6.28, 43.18], [4.08, 7.75, 41.65], [1.71, 4.82, 41.65], [2.89, 6.28, 40.1], [1.13, 0.12, 39.71], [4.66, 4.22, 39.71], [2.89, 2.16, 39.31], [1.71, 3.63, 37.77], [4.08, 0.7, 37.76], [0.52, 2.17, 36.22], [3.5, 4.23, 35.83], [2.28, 0.11, 35.83], [0.52, 6.28, 35.42], [4.08, 7.75, 33.89], [1.71, 4.82, 33.88], [2.89, 6.28, 32.34], [1.13, 0.12, 31.94], [4.66, 4.22, 31.95], [2.89, 2.16, 31.54], [1.71, 3.63, 30.0], [4.08, 0.7, 30.0], [0.53, 2.16, 28.48], [3.53, 4.24, 28.09], [2.31, 0.11, 27.99], [0.48, 6.3, 27.62], [4.16, 7.92, 26.13], [1.69, 4.77, 26.11], [2.97, 6.33, 24.83], [0.15, 4.81, 23.92]], "relaxed_positions_A": [[0.0, 2.74, 6.63], [0.8, 1.27, 6.83], [0.87, 4.17, 6.83], [3.07, 2.78, 6.82], [2.37, 1.37, 7.71], [2.37, 4.11, 7.97], [1.64, 0.09, 8.97], [3.85, 1.37, 8.97], [1.63, 2.65, 8.97], [0.0, 2.74, 9.85], [2.37, 1.37, 10.3], [0.73, 4.0, 11.15], [3.29, 2.74, 11.15], [0.73, 1.48, 11.15], [2.37, 4.11, 11.99], [0.0, 2.74, 12.47], [1.65, 2.85, 13.31], [3.83, 4.11, 13.31], [4.02, 1.26, 13.31], [2.37, 1.37, 14.15], [0.0, 0.0, 14.63], [3.1, 2.63, 15.47], [0.92, 1.37, 15.47], [3.1, 0.11, 15.47], [4.75, 2.74, 16.3], [2.37, 1.37, 16.79], [4.02, 1.48, 17.63], [1.45, 2.74, 17.63], [4.02, 4.0, 17.63], [2.38, 4.13, 18.5], [0.01, 2.74, 18.86], [0.73, 1.36, 19.88], [0.89, 4.08, 19.83], [3.21, 2.82, 19.88], [2.39, 1.31, 20.9], [4.73, 8.16, 21.12], [1.57, 0.03, 21.92], [3.88, 1.26, 21.96], [1.67, 2.7, 21.93], [0.01, 2.65, 21.52], [2.38, 6.86, 6.63], [3.18, 5.38, 6.83], [3.25, 0.06, 6.83], [0.7, 6.89, 6.82], [0.0, 5.48, 7.71], [0.0, 8.23, 7.97], [4.01, 4.2, 8.97], [1.48, 5.48, 8.97], [4.01, 6.76, 8.97], [2.37, 6.85, 9.85], [4.75, 5.48, 10.3], [3.1, 8.11, 11.15], [0.92, 6.85, 11.15], [3.1, 5.6, 11.15], [4.75, 8.23, 11.99], [2.37, 6.85, 12.47], [4.02, 6.97, 13.31], [1.45, 8.23, 13.31], [1.65, 5.37, 13.31], [4.75, 5.48, 14.15], [2.37, 4.11, 14.63], [0.73, 6.74, 15.47], [3.29, 5.48, 15.47], [0.73, 4.22, 15.47], [2.37, 6.85, 16.3], [0.0, 5.48, 16.79], [1.65, 5.6, 17.63], [3.83, 6.85, 17.63], [1.65, 8.11, 17.63], [4.73, 8.21, 18.49], [2.38, 6.86, 18.96], [3.1, 5.36, 19.79], [3.29, 0.01, 19.77], [0.72, 6.95, 19.77], [4.74, 5.52, 20.78], [2.38, 4.14, 21.15], [4.01, 4.17, 21.95], [1.49, 5.46, 21.98], [3.99, 6.76, 21.9], [2.38, 6.88, 22.56], [1.17, 0.67, 47.19], [3.07, 2.37, 47.16], [1.69, 3.78, 45.72], [3.96, 0.75, 45.53], [0.54, 2.29, 44.14], [3.42, 4.28, 43.75], [2.14, 0.21, 43.5], [0.46, 6.3, 43.24], [4.02, 7.76, 41.71], [1.65, 4.83, 41.71], [2.83, 6.3, 40.16], [1.07, 0.14, 39.77], [4.6, 4.24, 39.77], [2.84, 2.18, 39.37], [1.65, 3.65, 37.83], [4.03, 0.72, 37.82], [0.46, 2.19, 36.28], [3.45, 4.25, 35.89], [2.22, 0.13, 35.89], [0.46, 6.3, 35.49], [4.02, 7.76, 33.95], [1.65, 4.83, 33.94], [2.83, 6.3, 32.4], [1.07, 0.14, 32.0], [4.6, 4.24, 32.01], [2.84, 2.18, 31.6], [1.65, 3.65, 30.06], [4.03, 0.72, 30.06], [0.47, 2.18, 28.52], [3.47, 4.3, 28.19], [2.25, 0.14, 28.05], [0.42, 6.33, 27.66], [4.1, 7.97, 26.17], [1.62, 4.77, 26.17], [2.86, 6.4, 24.88], [0.08, 4.92, 23.99]], "largest_force_eV_per_A": 0.074}, "notes_on_the_results": {"warnings": ["CdAs₂'s bare levels, and so the dipole, are those of its partly filled plane, and may be far from a real surface's. So may the line-up, where the crystals hardly bond.", "The joined cell has rearranged, moving an atom of Al in Al₂O₃ by 1.3 Å, and another search could end elsewhere."]}, "run_times": ["structure search with the learned potential PET-MAD and D3 (116 atoms): 261 s on 16 vCPUs (AMD EPYC).", "r²SCAN+rVV10 potentials and edges of a bulk crystal in our DFT code, 2 runs (6 to 10 atoms): 7 to 8 s each on 16 vCPUs (AMD EPYC).", "HSE06 band edges of a bulk crystal in our DFT code, 2 runs (6 to 10 atoms): 20 to 24 s each on 16 vCPUs (AMD EPYC, Intel Xeon).", "r²SCAN+rVV10 relaxation of a slab in our DFT code, 3 runs (36 to 116 atoms): 36 to 361 s each on 16 vCPUs (AMD EPYC).", "r²SCAN+rVV10 single point of a slab in our DFT code, 3 runs (36 to 116 atoms): 36 to 204 s each on 16 vCPUs (AMD EPYC)."]}